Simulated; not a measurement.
{"title": "Diffusion of Ir through NbB₂, as an interstitial", "series": ["Guests in NbB₂, between the sites", "Ir in conducting borides, oxides and phosphides, between the sites"], "method": "Plane-wave PAW DFT in our DFT code, in a neutral periodic cell of the ideal crystal, of fixed size, at 0 K, with no zero-point energy or spin–orbit coupling. The learned potentials PET-MAD-S 1.6 and PET-OMat-S 1.0 proposed starting structures, and give none of the values. r²SCAN relaxed them with quicker settings: a 2×2×2 k-mesh, a smearing of 0.2 eV, coarser grids, larger cores for a host's late metals, and plane waves that fade out around 390 eV. r²SCAN's energies are single points at those structures, on a 6×6×5 mesh (interpolated from a coarser one) with that cutoff at 570 eV and a search for lower electronic and magnetic states, and are extrapolated from a smearing of 0.1 eV to none. PBEsol, RPBE and optB86b-vdW gave single points on the coarse mesh, with spin only where r²SCAN has moments and with those structures stretched to each one's own lattice, and take r²SCAN's correction for the mesh.", "search": "As the barrier was high, each potential led a search of its own. In the one that is kept, the potential found 16 forms and tried 63 paths between them. Over both, r²SCAN made 106 relaxations, screened the saddles that could matter by single points, and made 97 climbing-image elastic bands, from bent starts. No saddle's vibrations were calculated. The search lets the guest push out a host atom that stays near, but adds no other defect to the ideal crystal. This is diffusion through the perfect lattice, while in a real film grain boundaries are often much faster.", "definitions": "The migration barrier is the highest saddle of the lowest path found on which the guest can travel without end, over the defect's lowest form. The highest saddle over the guest's own element is the solution energy plus the barrier. The guest comes from face-centred cubic Ir. A relaxation volume is by how much the defect would swell the crystal at a fixed shape (which the bulk modulus also assumes), and directions are on the conventional cell's three axes.", "known_errors": "Interstitials' barriers in compounds haven't been checked against measurements. In tests, a final mesh 1.6 times as dense moved 9 barriers by 0.01 eV on average (0.4% of their size, and 0.03 eV at most), and 21 vacancies' formation energies by 0.03 eV on average (1.4% of their size, and 0.13 eV at most). Cells of twice the size moved 14 barriers by 0.09 eV on average (3.0% of their size, and 0.39 eV at most), and 12 vacancies' formation energies by 0.07 eV on average (2.3% of their size, and 0.29 eV at most). VASP in our DFT code's place moved 7 barriers by 0.01 eV on average (0.3% of their size, and 0.02 eV at most), and 4 vacancies' formation energies by 0.01 eV on average (0.3% of their size, and 0.02 eV at most). The search can miss a lower path or form. Of 53 routes that a test searched again, twice as hard and with other potentials, 4 ended with a saddle or a resting form over 0.1 eV lower, and 2 with one that much higher, by up to 23% of the barrier. ", "host": {"name": "NbB₂", "structure": "AlB₂ type", "space_group": "P6/mmm (191)", "r²SCAN lattice constants, Å": [3.102, 3.102, 3.324], "r²SCAN bulk modulus, GPa": 297, "supercell": "192 sites, at least 12.41 Å from their images", "formation energy, eV per atom": {"r²SCAN": -0.75, "PBEsol": -0.79, "RPBE": -0.71, "optB86b-vdW": -0.74}, "r²SCAN mean Bader charges, e": {"Nb": 1.42, "B": -0.71}}, "values": {"migration barrier, eV": {"r²SCAN": 4.36, "PBEsol": 4.26, "RPBE": 4.2, "optB86b-vdW": 4.16}, "solution energy, eV": {"r²SCAN": 6.3, "PBEsol": 6.69, "RPBE": 6.2, "optB86b-vdW": 6.39}, "highest saddle over the guest's own element, eV": {"r²SCAN": 10.66, "PBEsol": 10.95, "RPBE": 10.4, "optB86b-vdW": 10.55}, "directions": "That barrier is for travel within the (0 0 1) plane or any equivalent.", "migration barrier in all three dimensions (an upper bound), eV": {"r²SCAN": 4.65, "PBEsol": 4.5, "RPBE": 4.44, "optB86b-vdW": 4.44}, "with the guest never resting on a host atom's site": {"lowest such form over the lowest of all, eV": {"r²SCAN": 4.25, "PBEsol": 4.1, "RPBE": 4.07, "optB86b-vdW": 4.05}, "migration barrier from that form, eV": {"r²SCAN": 0.18, "PBEsol": 0.2, "RPBE": 0.19, "optB86b-vdW": 0.18}}, "agreement": "r²SCAN, PBEsol, RPBE and optB86b-vdW put the migration barrier from 4.16 to 4.36 eV, a spread of 5% of r²SCAN's value."}, "rates": {"about": "Each is log₁₀ of a rate in s⁻¹, as ν exp(−E/kT) with that functional's energy. ν is 2.4 THz, the frequency in a sine-shaped well of the limiting hop's r²SCAN height, length and mass. That leaves out the entropy and the number of equivalent hops, which can add two or more decades, and an error of 0.1 eV is 0.75 decades at 400 °C.", "one interstitial's passages over the highest saddle": {"100 °C": {"r²SCAN": -46.5, "PBEsol": -45.2, "RPBE": -44.3, "optB86b-vdW": -43.8}, "400 °C": {"r²SCAN": -20.3, "PBEsol": -19.5, "RPBE": -19.1, "optB86b-vdW": -18.7}, "800 °C": {"r²SCAN": -8.1, "PBEsol": -7.6, "RPBE": -7.3, "optB86b-vdW": -7.1}}}, "the lowest form, in r²SCAN": {"form": "The guest is on a site of B, 0.04 Å from its centre. Empty or shared site: B (1.8 Å from the guest). An atom of B (2.1 Å from the guest) lies off the sites, 1.55 Å from an atom of B. An atom of B (2.1 Å from the guest) lies off the sites, 1.55 Å from an atom of B.", "guest's nearest atoms' distances, Å": {"B": [2.0, 2.0, 2.05, 2.05]}, "guest's moment, μB": 0.0, "relaxation volume, Å³": 25.1, "atoms around the guest (x y z from it, Å)": "B -1.70 1.04 0.00; B 1.70 1.04 0.00; B 0.00 -1.90 0.78; B 0.00 -1.90 -0.78; Nb 0.00 1.91 1.81; Nb 0.00 1.91 -1.82; Nb -1.65 -0.88 1.89; Nb 1.65 -0.88 1.89; Nb -1.65 -0.88 -1.89; Nb 1.65 -0.88 -1.89; B -1.44 -2.64 0.00; B 1.44 -2.64 0.00; B -3.12 0.04 0.00; B 3.12 0.04 0.00; B 1.57 2.76 0.00; B -1.57 2.76 0.00; B 0.00 0.04 3.37; B 0.00 0.04 -3.37"}, "the highest saddle, in r²SCAN": {"on a hop in which": "the guest moves 0.9 Å", "guest's nearest atoms' distances, Å": {"B": [2.1, 2.1, 2.1, 2.1], "Nb": [2.23, 2.23, 2.72]}, "guest's Bader charge, e": -0.9, "guest's Bader volume, Å³": 14.9, "guest's moment, μB": 0.0, "relaxation volume, Å³": 27.5, "atoms around the guest (x y z from it, Å)": "B -0.80 0.47 1.88; B -0.80 0.47 -1.88; B 0.82 -0.47 1.88; B 0.82 -0.47 -1.88; Nb -1.10 -1.94 0.00; Nb 1.13 1.93 0.00; Nb -2.35 1.37 0.00; Nb 2.37 -1.37 0.00; B -2.34 -0.48 1.74; B -2.34 -0.48 -1.74; B -0.75 2.28 1.74; B -0.75 2.28 -1.74; B 0.77 -2.28 1.74; B 0.77 -2.28 -1.74; B 2.36 0.48 1.74; B 2.36 0.48 -1.74"}, "path": {"about": "Energies here are r²SCAN's with the quicker settings, over form A, which is the lowest with the final ones. These hops can be repeated without end, and each round advances the guest by 1.55 Å along [0 1 0] on average.", "forms": {"A": {"energy, eV": 0.0, "form": "The guest is on a site of B, 0.04 Å from its centre. Empty or shared site: B (1.8 Å from the guest). An atom of B (2.1 Å from the guest) lies off the sites, 1.55 Å from an atom of B. An atom of B (2.1 Å from the guest) lies off the sites, 1.55 Å from an atom of B."}, "B": {"energy, eV": 4.22, "form": "The guest lies off the sites, 1.48 Å from the nearest. Empty or shared site: Nb (1.5 Å from the guest). An atom of Nb (2.2 Å from the guest) lies off the sites, 2.18 Å from an atom of B."}, "C": {"energy, eV": 4.27, "form": "The guest lies off the sites, 1.29 Å from the nearest. Empty or shared site: Nb (1.3 Å from the guest). An atom of Nb lies off the sites, 2.15 Å from the guest."}}, "hops": [{"from": "B", "to": "C", "in which": "the guest moves 0.9 Å", "top, eV": 4.4}, {"from": "C", "to": "B", "in which": "the guest moves 0.9 Å", "top, eV": 4.4}, {"from": "B", "to": "B", "in which": "the guest moves 0.53 Å", "top, eV": 4.3}]}, "notes_on_the_results": {"doubts": ["In r²SCAN this ideal crystal would gain by forming vacancies at any chemical potentials, so a real one probably differs from it, and nothing is given for an equilibrium."]}, "run_times": ["r²SCAN relaxation of the perfect supercell, in our DFT code (192 atoms): 84 s on 16 vCPUs (AMD EPYC).", "r²SCAN single points at the full cutoff, on the fine mesh with a search for lower electronic states, and on the coarse mesh, in our DFT code, 7 runs (192 to 193 atoms): 38 to 70 s each on one H100.", "single points in PBEsol, RPBE, optB86b-vdW, in our DFT code, 2 runs (192 to 193 atoms): 14 to 48 s each on one H100.", "relaxations of a reference crystal or molecule in each functional, in our DFT code, 8 runs (1 to 36 atoms): 7 to 83 s each on 8 vCPUs (AMD EPYC, AMD EPYC 9755, Intel Xeon 6975P-C).", "a search for forms and paths with the learned potential PET-OMat-S 1.0, which only proposes structures (193 atoms): 2,823 s on 8 vCPUs (AMD EPYC).", "a stretch of the search for the lowest path, which is many r²SCAN relaxations and elastic bands, in our DFT code, 2 runs (193 atoms): 998 to 2,592 s each on one H100.", "a search for forms and paths with the learned potential PET-MAD-S 1.6, which only proposes structures (193 atoms): 7,056 s on 8 vCPUs (AMD EPYC)."]}